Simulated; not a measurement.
{"formula": "Sr3As4S9", "space_group": "Pna2_1", "property": "orbital make-up of the electronic states", "method": {"name": "r²SCAN, with Löwdin's projections of the states", "program": "our DFT code", "known_error": "In our tests on 61 crystals, our DFT code and VASP agreed within 0.05 eV on a centre and 1 point on a share nine times in ten, but another choice of orbitals often changes a share by 10 to 60% of itself, and typically moves a centre by 0.1 eV, or by 0.3 for an early metal's d and 0.7 for a metal's p."}, "notes": ["Our DFT code projects the states on free atoms' orbitals, made orthogonal by Löwdin's method, and our own script averages over energy, so counts and shares are approximate.", "A shell's centre is the mean energy of the middle 80% of its filled states, over all its element's atoms, and its marks are the means around their 10% and 90% points. Its count includes its share of the bonds, so a formally empty shell has one too.", "Energies are from the valence-band top, and states are counted down to −17 eV. A shell may have gaps between its marks, so its centre is a mean and needn't be a level. Weight in a distant band can pull a mark far out, and the centre too.", "The shares of the highest filled and the lowest empty state are means over any states that are degenerate with them. Those within 0.3 eV can differ, since a flatter band nearby can outweigh that state.", "The rest of the states lies in shells that aren't named, such as most elements' outer s, or in no orbital, as between the atoms. Most metals' empty p shells aren't projected on, so their neighbours' counts and shares take in part of that weight.", "The empty d shell of Sr is projected on for the shares, and not for the counts.", "The d shell of Sr is wide enough to take in part of the neighbours' states, so its weight in the filled states can be too high.", "The remaining notes are on the crystal's structure and ground state.", "The gap in r²SCAN is typically 20 to 30% too narrow, by our tests."], "structure": {"cell": {"a": 15.735, "b": 24.022, "c": 4.174}, "sites": [["Sr", "4a", 0.0562, 0.2302, 0], ["Sr", "4a", 0.1275, 0.0479, 0.0187], ["Sr", "4a", 0.1729, 0.6748, 0.5047], ["As", "4a", 0.0334, 0.3812, 0.4273], ["As", "4a", 0.0917, 0.8939, 0.9057], ["As", "4a", 0.1528, 0.5215, 0.9249], ["As", "4a", 0.2387, 0.3227, 0.4261], ["S", "4a", 0.0431, 0.1363, 0.4814], ["S", "4a", 0.0391, 0.7014, -0.0018], ["S", "4a", 0.0504, 0.5757, 0.5653], ["S", "4a", 0.0656, 0.9606, 0.5505], ["S", "4a", 0.1346, 0.3474, 0.0601], ["S", "4a", 0.1466, 0.8172, 0.5839], ["S", "4a", 0.2064, 0.2316, 0.4857], ["S", "4a", 0.2166, 0.4738, 0.5551], ["S", "4a", 0.2461, 0.5942, 0.0016]], "relaxed_in": "r²SCAN", "starting_structure": "a guess, made by putting other elements into another crystal's structure, and relaxing or resizing it with learned potentials"}, "values": {"filled_shells": {"As 4s": {"electrons_per_atom": 1.8, "centre_eV": -10.28, "lower_mark_eV": -14.8, "upper_mark_eV": -2.0}, "As 4p": {"electrons_per_atom": 2.7, "centre_eV": null, "lower_mark_eV": null, "upper_mark_eV": -1.5}, "S 3p": {"electrons_per_atom": 4.8, "centre_eV": -2.5, "lower_mark_eV": -5.5, "upper_mark_eV": -0.8}}, "shares_within_0.3_eV_of_the_valence_band_top_percent": {"S 3p": 73, "As 4s": 12, "As 4p": 10, "Sr 4d": 2, "the rest": 3}, "shares_within_0.3_eV_of_the_conduction_band_bottom_percent": {"As 4p": 48, "S 3p": 26, "Sr 4d": 11, "As 4s": 3, "the rest": 12}, "shares_of_the_highest_filled_state_percent": {"S 3p": 68, "As 4s": 16, "As 4p": 11, "Sr 4d": 2, "the rest": 3}, "shares_of_the_lowest_empty_state_percent": {"As 4p": 41, "Sr 4d": 24, "S 3p": 19, "As 4s": 3, "the rest": 13}}, "ground_state": {"method": "r²SCAN", "program": "our DFT code", "energy_above_hull_meV_per_atom": 5, "magnetic_order": "none"}, "notes_on_the_results": {"notes": ["Part of As 4p lies far down, among the s bands, which pull its lower mark down to −12.4 eV, and can pull its centre too, which comes out at −4.68 eV, so neither is given as a value."]}, "run_times": {"this_property": ["Our DFT code, r²SCAN single point with density of states, 2 runs (64 atoms, 54 k-points, 156-point k-mesh for the density of states): 22 to 32 min each on 16 vCPUs (Intel Xeon).", "Of these, the runs added for the analysis of the shells (methods run: r²SCAN) used 5.9 vCPU-hours.", "Of these, the runs added for the analysis of the band edges (methods run: r²SCAN) used 8.6 vCPU-hours.", "A calculation may also rest on runs that weren't added for it."]}}